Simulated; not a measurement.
{"title": "Ordered monolayers of R–COOH (R = octyl) on bare monoclinic ZrO₂(-111)", "method": "Plane-wave PAW DFT in VASP 6.6.1, at 0 K with no vibrations. rev-vdW-DF2 relaxed the structures, and r²SCAN+rVV10, optB88-vdW and BEEF-vdW are single points on those. The three vdW-DFs use VASP's recommended PAW datasets at 500 eV, and r²SCAN+rVV10 harder ones at 600 eV. The single points have real-space projectors, a dipole correction and on a metal a finer mesh of k-points than the relaxations. Smearing is Gaussian, of 0.15 eV on a metal and otherwise 0.03, and energies are extrapolated to none. At each density, rigid molecules with extended chains were packed from random starts, the learned potential PET-MAD-S with D3 relaxed and varied the best of those, and DFT relaxed the lowest few. The free molecule is the lowest of up to four conformers, with its chain extended. A second search on the potential began from the lowest arrangements of the heads and their protons that it had found with ethyl tails.", "known_errors": "This kind of calculation missed our marks against measured monolayers, each of which was compared at its measured density, or else at the one with the lowest energy per molecule. For 33 layers the change of work function was off by 0.5 to 0.6 eV (69 to 87%, by the functional), mostly too negative, which is about as poor as guessing one value. Only 8 of those were measured from a clean face, and there rev-vdW-DF2 was off by 0.4 eV (56%). The tilts of 22 were off by 23° (109%), mostly too large. The thicknesses of 13 were off by 18%, and the densities of 18 by 19%, both mostly too small. The energies are unchecked. A second, harder search of 55 random layers found a packing over 0.1 eV lower for 3 of them, by up to 0.3 eV (16%). It moved their changes of work function, which depend strongly on the packing, by about 0.14 eV (12%) on average, and by up to 1.6 eV. Finer k-points moved 16 layers' energies by at most 0.02 eV (0.3% on average). The layer is a perfect crystal with at most three molecules in its cell, on a flat face. So small a cell can space the heads unevenly, which overstates a layer's crowding. A real layer has disordered chains, domains and pinholes, and may rebuild the face, as thiolates do on Cu, Ag and Au by binding adatoms. The search started from the stated form of the head, with acidic protons free to move, so another form may be lower. No barrier to forming the layer, or to its falling apart, was calculated. The energies leave out the entropy that a gas loses on binding, and any solvent, so they don't by themselves say which density forms. ", "face": {"name": "bare monoclinic ZrO₂(-111)", "made": "The slab was cut from the bulk crystal, with 3 trilayers, of which the lowest is held. Its back is bare and relaxed. It keeps the lattice constants of r²SCAN+rVV10, and was relaxed again in each layer's own cell."}, "molecule": {"formula": "C₉H₁₈O₂", "smiles": "OC(=O)CCCCCCCC", "R": "octyl"}, "equation": "R–COOH → RCOO* + H*", "notation": "* marks what is on the face, and a negative energy is downhill from the clean face and the gas. The H* is on one of the face's anions. A tilt is from the face's normal, and the thickness runs from the clean face's highest atom to each molecule's highest, both other than H, and is averaged over the cell's molecules. The change of work function is that of the vacuum level over the face, against that under the slab. It leaves out band bending.", "layers": [{"molecules_per_nm²": 4.51, "area_per_molecule_Å²": 22.2, "molecules_in_the_cell": 2, "k_points": "3×3", "energy_of_the_equation_per_molecule_eV": {"rev-vdW-DF2": -2.49, "r²SCAN+rVV10": -2.7, "optB88-vdW": -2.88, "BEEF-vdW": -1.92}, "energy_per_area_in_rev-vdW-DF2_eV_per_nm²": -11.2, "change_of_work_function_eV": {"rev-vdW-DF2": -1.35, "r²SCAN+rVV10": -1.33, "optB88-vdW": -1.34, "BEEF-vdW": -1.23}, "tilt_of_each_tail_degrees": [44, 43], "thickness_Å": 9.4, "gauche_bonds_within_the_cell's_tails": 0, "each_molecule's_bonds_to_the_face_Å": ["O–Zr 2.17, O–Zr 2.22", "O–Zr 2.26"], "packings_relaxed_with_the_potential": 476, "DFT's_other_packings_above_it_eV_per_molecule": [0.22, 0.27]}, {"molecules_per_nm²": 2.25, "area_per_molecule_Å²": 44.3, "molecules_in_the_cell": 1, "k_points": "3×3", "energy_of_the_equation_per_molecule_eV": {"rev-vdW-DF2": -2.96, "r²SCAN+rVV10": -3.29, "optB88-vdW": -3.36, "BEEF-vdW": -2.27}, "energy_per_area_in_rev-vdW-DF2_eV_per_nm²": -6.7, "change_of_work_function_eV": {"rev-vdW-DF2": -1.15, "r²SCAN+rVV10": -1.14, "optB88-vdW": -1.14, "BEEF-vdW": -1.08}, "tilt_of_each_tail_degrees": [80], "thickness_Å": 4.6, "gauche_bonds_within_the_cell's_tails": 0, "each_molecule's_bonds_to_the_face_Å": ["O–Zr 2.21, O–Zr 2.22"], "packings_relaxed_with_the_potential": 236, "DFT's_other_packings_above_it_eV_per_molecule": [0.13, 0.18]}], "between_the_densities": {"molecules_per_nm²_with_the_lowest_energy_per_molecule": {"rev-vdW-DF2": 2.25, "r²SCAN+rVV10": 2.25, "optB88-vdW": 2.25, "BEEF-vdW": 2.25}, "one_density_is_within_0.05_eV_of_the_lowest_in_every_method": true, "energy_of_each_added_molecule_eV": {"from 2.25 to 4.51 per nm²": {"rev-vdW-DF2": -2.0, "r²SCAN+rVV10": -2.1, "optB88-vdW": -2.4, "BEEF-vdW": -1.6}}, "note": "An added molecule's energy is a small difference between two layers, which magnifies their errors several times."}, "structure_of_one_layer": {"molecules_per_nm²": 4.51, "cell_Å": [[6.32, 3.705, 0.0], [-5.65, 3.705, 0.0], [0.0, 0.0, 42.0]], "atoms_Å": ["O -3.97 3.23 1.00 held", "O 5.03 4.15 1.45 held", "O -1.21 4.24 1.54 held", "Zr -2.44 2.35 1.90 held", "O 2.58 4.36 1.93 held", "Zr 3.83 2.60 2.15 held", "Zr 0.66 3.83 2.43 held", "O 1.80 2.03 2.14 held", "Zr 0.59 0.35 2.43 held", "O 0.23 5.85 2.95 held", "O -0.56 2.26 3.15 held", "O -3.38 3.10 3.50 held", "O 3.77 2.97 4.14", "O 1.05 3.92 4.53", "O 0.24 0.31 4.75", "Zr -0.11 5.78 5.08", "O -1.40 4.17 5.22", "Zr -0.27 2.31 5.32", "Zr -3.36 3.57 5.51", "O -2.22 1.73 5.61", "Zr 2.82 3.85 5.78", "O 1.80 1.88 6.05", "O 1.67 5.69 6.31", "O 4.51 2.90 6.67", "O -0.23 2.77 7.38", "O -3.00 3.70 7.72", "O 2.46 3.74 7.92", "Zr 1.48 1.77 8.19", "O 0.19 0.19 8.30", "Zr 2.00 5.76 8.49", "Zr 4.55 3.37 8.71", "O 0.04 5.16 8.77", "Zr -1.25 3.56 9.03", "O -2.30 1.65 9.16", "O -2.44 5.45 9.51", "O 0.50 2.57 9.87", "O -0.35 7.01 10.80", "C 0.75 6.60 11.28", "O 1.79 6.31 10.58", "C 0.86 6.41 12.77", "C 1.64 5.14 13.12", "C 1.73 4.91 14.63", "C 2.52 3.65 15.00", "C 2.61 3.43 16.51", "C 3.39 2.18 16.90", "C 3.49 1.98 18.41", "C 4.26 0.72 18.80", "H 1.38 7.30 13.17", "H -0.15 6.41 13.20", "H 1.16 4.27 12.64", "H 2.65 5.19 12.68", "H 0.71 4.84 15.06", "H 2.19 5.79 15.11", "H 3.54 3.73 14.57", "H 2.07 2.77 14.51", "H 3.07 4.32 16.98", "H 1.59 3.37 16.92", "H 2.93 1.29 16.44", "H 4.42 2.24 16.48", "H 3.96 2.86 18.88", "H 2.46 1.93 18.84", "H 5.29 0.76 18.41", "H 3.79 -0.18 18.37", "H 4.32 0.58 19.89", "O -2.86 5.15 11.92", "C -2.08 4.18 12.18", "O -1.41 3.54 11.28", "C -1.89 3.80 13.63", "C -1.08 2.54 13.95", "C -0.99 2.31 15.46", "C -0.20 1.07 15.88", "C -0.13 0.89 17.40", "C 0.64 -0.36 17.84", "C 0.72 -0.53 19.36", "C 1.49 -1.78 19.79", "H -1.43 4.68 14.13", "H -2.90 3.73 14.08", "H -1.54 1.67 13.45", "H -0.07 2.63 13.52", "H -2.02 2.24 15.88", "H -0.54 3.20 15.94", "H 0.82 1.13 15.47", "H -0.66 0.17 15.43", "H 0.33 1.78 17.86", "H -1.16 0.84 17.81", "H 0.18 -1.26 17.39", "H 1.67 -0.32 17.43", "H 1.19 0.36 19.81", "H -0.30 -0.57 19.77", "H 2.53 -1.76 19.42", "H 1.02 -2.70 19.39", "H 1.53 -1.88 20.88", "H 0.48 2.35 10.82", "H -2.66 5.42 10.58"]}, "run_times": ["rev-vdW-DF2 relaxation of a molecule in VASP, with the learned potential PET-MAD-S choosing the steps, 2 runs (29 atoms): 282 to 550 s each on 32 vCPUs (AMD EPYC, Intel Xeon).", "single points of a molecule in VASP, in rev-vdW-DF2, optB88-vdW, BEEF-vdW (29 atoms): 417 s on 32 vCPUs (AMD EPYC).", "single points of a molecule in VASP, in r²SCAN+rVV10 (29 atoms): 352 s on 32 vCPUs (AMD EPYC).", "search over packings with the learned potential PET-MAD-S and D3, 6 runs (58 to 94 atoms): 564 to 1,404 s each on 32 vCPUs (AMD EPYC, Intel Xeon).", "rev-vdW-DF2 relaxation in VASP, with the learned potential PET-MAD-S choosing the steps, 6 runs (65 to 94 atoms): 490 to 937 s each on 32 vCPUs (AMD EPYC, Intel Xeon).", "rev-vdW-DF2 relaxation in VASP, with the learned potential PET-MAD-S choosing the steps, 3 runs (36 atoms): 517 to 1,294 s each on 16 vCPUs (AMD EPYC, Intel Xeon).", "single points in VASP, in rev-vdW-DF2, optB88-vdW, BEEF-vdW, 2 runs (65 to 94 atoms): 716 to 777 s each on 32 vCPUs (AMD EPYC).", "single points in VASP, in r²SCAN+rVV10, 3 runs (36 to 94 atoms): 696 to 869 s each on 32 vCPUs (AMD EPYC).", "single points in VASP, in rev-vdW-DF2, with spin, 2 runs (65 to 94 atoms): 412 to 730 s each on 32 vCPUs (AMD EPYC, Intel Xeon).", "single points in VASP, in rev-vdW-DF2, optB88-vdW, BEEF-vdW (36 atoms): 1,138 s on 16 vCPUs (AMD EPYC).", "search over packings with the learned potential PET-MAD-S and D3, 6 runs (47 to 65 atoms): 228 to 483 s each on 16 vCPUs (AMD EPYC, Intel Xeon)."]}